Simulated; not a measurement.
{"series": "Selective deposition: RuO₄ [ruthenium tetroxide] on a layer of BuPO₃H₂ [butylphosphonic acid] on each surface", "what_changes": "the surface", "about": "These values are gathered from the members' own records, and the series may have further members that aren't given here. A pair of members is compared in the methods that have both. The methods disagree on it if two put it in opposite orders, each by more than any stated margin, and it's otherwise too close to tell if one is within that margin. Signs are counted likewise. A percentage is null where the mean size is within the margin. Agreement between methods doesn't show that they're right.", "quantities": [{"quantity": "the whole precursor's adsorption energy on the full layer, in eV", "methods_and_checks": ["Plane-wave PAW DFT on slabs in the DFT code. Learned potentials proposed the structures, r²SCAN+rVV10 converged them, and any other method is a single point on those. Energies have no zero-point terms. Each member has the fastest of its searched reactions, by transition-state theory at 250 °C and 10 Pa, so the sort can change along the series. A product can fall back until its by-product leaves, or until a further step uses it up, which is assumed to take a second. An H atom that splits off an arriving molecule on a metal is assumed not to return. The layer is one packing in a small periodic cell, on an ideal slab, and a missing molecule repeats in every cell. A real layer has a range of gaps, and boundaries and dirt, and can spread aside to make room. A co-reactant can also change it, as by hydrolysing a silane's remaining ligands. So these numbers don't say whether a real film grows. No barrier in a layer has been checked against a measurement. Forty cases on layers were searched again, from another seed and with twice the effort. In r²SCAN+rVV10, 76 bound states moved by 0.06 eV on average (5% of the binding), and three were lower by 0.2 to 0.9 eV. 126 reactions' tops moved by 0.15 eV (13% of their mean distance from the gas's level): 12 were lower by 0.2 to 1.3 eV, and 14 higher by 0.2 to 1.0. So the fastest rate at 250 °C moved over a hundredfold on 17 of 75 faces. Both searches share their potentials and their rules for sites, and can miss the same path. These are calculated steps on ideal slabs, and no forecast of whether or where a film grows, even where the methods agree. A rule that we built on such steps called 22 of 50 published cases of selective deposition rightly (44%), where always saying “no selectivity” gets 25."], "members": [{"member": "amorphous SiO₂ with 4.1 OH per nm²", "r²SCAN+rVV10": -0.72, "rev-vdW-DF2": -0.54, "optB88-vdW": -0.74, "HSE06-D3(BJ)": -0.7}, {"member": "bare Cu(111)", "note": "It's held by a transfer of charge, with no bond, and so this depends on its coverage.", "r²SCAN+rVV10": -0.69, "rev-vdW-DF2": -0.39, "optB88-vdW": -0.55}, {"member": "bare Ru(0001)", "note": "It's held by a transfer of charge, with no bond, and so this depends on its coverage.", "r²SCAN+rVV10": -1.14, "rev-vdW-DF2": -1.0, "optB88-vdW": -1.17}, {"member": "methylated amorphous SiO₂ (a model of SiOCH), with 2.8 Si–CH₃ and 1.4 OH per nm²", "r²SCAN+rVV10": -0.43, "rev-vdW-DF2": -0.32, "optB88-vdW": -0.48, "HSE06-D3(BJ)": -0.48, "ωB97M-V": -0.4}], "agreement": {"margin": 0.1, "all methods": {"on_each_member's_sign": {"agree": 4, "disagree": 0}, "on_each_pair's_order": {"agree": 4, "disagree": 0, "too_close_to_tell": 2}}, "rev-vdW-DF2 against r²SCAN+rVV10": {"on_each_member's_sign": {"agree": 4, "disagree": 0}, "on_each_pair's_order": {"agree": 4, "disagree": 0, "too_close_to_tell": 2}, "mean_difference": 0.182, "mean_absolute_difference_as_percent_of_the_mean_size": 24.5, "mean_absolute_difference_in_changes_between_members_as_percent_of_their_mean_size": 28.2}, "optB88-vdW against r²SCAN+rVV10": {"on_each_member's_sign": {"agree": 4, "disagree": 0}, "on_each_pair's_order": {"agree": 4, "disagree": 0, "too_close_to_tell": 2}, "mean_difference": 0.01, "mean_absolute_difference_as_percent_of_the_mean_size": 8.1, "mean_absolute_difference_in_changes_between_members_as_percent_of_their_mean_size": 26.9}, "HSE06-D3(BJ) against r²SCAN+rVV10": {"on_each_member's_sign": {"agree": 2, "disagree": 0}, "on_each_pair's_order": {"agree": 1, "disagree": 0}, "mean_difference": -0.015, "mean_absolute_difference_as_percent_of_the_mean_size": 6.1, "mean_absolute_difference_in_changes_between_members_as_percent_of_their_mean_size": 24.1}}}, {"quantity": "the energy of the fastest reaction's top on the full layer, from the reactants, in eV", "methods_and_checks": ["Plane-wave PAW DFT on slabs in the DFT code. Learned potentials proposed the structures, r²SCAN+rVV10 converged them, and any other method is a single point on those. Energies have no zero-point terms. Each member has the fastest of its searched reactions, by transition-state theory at 250 °C and 10 Pa, so the sort can change along the series. A product can fall back until its by-product leaves, or until a further step uses it up, which is assumed to take a second. An H atom that splits off an arriving molecule on a metal is assumed not to return. The layer is one packing in a small periodic cell, on an ideal slab, and a missing molecule repeats in every cell. A real layer has a range of gaps, and boundaries and dirt, and can spread aside to make room. A co-reactant can also change it, as by hydrolysing a silane's remaining ligands. So these numbers don't say whether a real film grows. No barrier in a layer has been checked against a measurement. Forty cases on layers were searched again, from another seed and with twice the effort. In r²SCAN+rVV10, 76 bound states moved by 0.06 eV on average (5% of the binding), and three were lower by 0.2 to 0.9 eV. 126 reactions' tops moved by 0.15 eV (13% of their mean distance from the gas's level): 12 were lower by 0.2 to 1.3 eV, and 14 higher by 0.2 to 1.0. So the fastest rate at 250 °C moved over a hundredfold on 17 of 75 faces. Both searches share their potentials and their rules for sites, and can miss the same path. These are calculated steps on ideal slabs, and no forecast of whether or where a film grows, even where the methods agree. A rule that we built on such steps called 22 of 50 published cases of selective deposition rightly (44%), where always saying “no selectivity” gets 25."], "members": [{"member": "amorphous SiO₂ with 4.1 OH per nm²", "note": "[C₄H₉O₃P]H* + RuO₄ → [C₄H₉O₃P]ORuO₂(OH)*, where the inhibitor's group is in square brackets.", "r²SCAN+rVV10": 0.6, "rev-vdW-DF2": 0.65, "optB88-vdW": 0.54, "HSE06-D3(BJ)": 0.59}, {"member": "bare Cu(111)", "note": "[C₄H₉O₃P]H* + RuO₄ → [C₄H₉O₃P]ORuO₂(OH)*, where the inhibitor's group is in square brackets.", "r²SCAN+rVV10": 0.53, "rev-vdW-DF2": 0.66, "optB88-vdW": 0.57}, {"member": "bare Ru(0001)", "note": "[C₄H₈O₃P]H* + RuO₄ → [C₄H₈O₃P]ORuO₂(OH)*, where the inhibitor's group is in square brackets.", "r²SCAN+rVV10": 0.24, "rev-vdW-DF2": 0.41, "optB88-vdW": 0.27}, {"member": "methylated amorphous SiO₂ (a model of SiOCH), with 2.8 Si–CH₃ and 1.4 OH per nm²", "note": "[C₄H₉O₃P]H* + RuO₄ → [C₄H₉O₃P]ORuO₂(OH)*, where the inhibitor's group is in square brackets.", "r²SCAN+rVV10": 0.62, "rev-vdW-DF2": 0.65, "optB88-vdW": 0.57, "HSE06-D3(BJ)": 0.58, "ωB97M-V": 0.73}], "agreement": {"margin": 0.1, "all methods": {"on_each_member's_sign": {"agree": 4, "disagree": 0}, "on_each_pair's_order": {"agree": 3, "disagree": 0, "too_close_to_tell": 3}}, "rev-vdW-DF2 against r²SCAN+rVV10": {"on_each_member's_sign": {"agree": 4, "disagree": 0}, "on_each_pair's_order": {"agree": 3, "disagree": 0, "too_close_to_tell": 3}, "mean_difference": 0.095, "mean_absolute_difference_as_percent_of_the_mean_size": 19.1, "mean_absolute_difference_in_changes_between_members_as_percent_of_their_mean_size": 41.3}, "optB88-vdW against r²SCAN+rVV10": {"on_each_member's_sign": {"agree": 4, "disagree": 0}, "on_each_pair's_order": {"agree": 3, "disagree": 0, "too_close_to_tell": 3}, "mean_difference": -0.01, "mean_absolute_difference_as_percent_of_the_mean_size": 9.0, "mean_absolute_difference_in_changes_between_members_as_percent_of_their_mean_size": 31.4}, "HSE06-D3(BJ) against r²SCAN+rVV10": {"on_each_member's_sign": {"agree": 2, "disagree": 0}, "on_each_pair's_order": {"agree": 0, "disagree": 0, "too_close_to_tell": 1}, "mean_difference": -0.025, "mean_absolute_difference_as_percent_of_the_mean_size": 4.1, "mean_absolute_difference_in_changes_between_members_as_percent_of_their_mean_size": null}}}, {"quantity": "the whole precursor's adsorption energy on the layer with one molecule missing, in eV", "methods_and_checks": ["Plane-wave PAW DFT on slabs in the DFT code. Learned potentials proposed the structures, r²SCAN+rVV10 converged them, and any other method is a single point on those. Energies have no zero-point terms. Each member has the fastest of its searched reactions, by transition-state theory at 250 °C and 10 Pa, so the sort can change along the series. A product can fall back until its by-product leaves, or until a further step uses it up, which is assumed to take a second. An H atom that splits off an arriving molecule on a metal is assumed not to return. The layer is one packing in a small periodic cell, on an ideal slab, and a missing molecule repeats in every cell. A real layer has a range of gaps, and boundaries and dirt, and can spread aside to make room. A co-reactant can also change it, as by hydrolysing a silane's remaining ligands. So these numbers don't say whether a real film grows. No barrier in a layer has been checked against a measurement. Forty cases on layers were searched again, from another seed and with twice the effort. In r²SCAN+rVV10, 76 bound states moved by 0.06 eV on average (5% of the binding), and three were lower by 0.2 to 0.9 eV. 126 reactions' tops moved by 0.15 eV (13% of their mean distance from the gas's level): 12 were lower by 0.2 to 1.3 eV, and 14 higher by 0.2 to 1.0. So the fastest rate at 250 °C moved over a hundredfold on 17 of 75 faces. Both searches share their potentials and their rules for sites, and can miss the same path. These are calculated steps on ideal slabs, and no forecast of whether or where a film grows, even where the methods agree. A rule that we built on such steps called 22 of 50 published cases of selective deposition rightly (44%), where always saying “no selectivity” gets 25."], "members": [{"member": "amorphous SiO₂ with 4.1 OH per nm²", "r²SCAN+rVV10": -0.65, "rev-vdW-DF2": -0.45, "optB88-vdW": -0.78, "HSE06-D3(BJ)": -0.69}, {"member": "bare Cu(111)", "note": "It binds more strongly beyond a barrier to its entry. It's held by a transfer of charge, with no bond, and so this depends on its coverage.", "r²SCAN+rVV10": -0.88, "rev-vdW-DF2": -0.64, "optB88-vdW": -0.79}, {"member": "bare Ru(0001)", "note": "It binds more strongly beyond a barrier to its entry. It's held by a transfer of charge, with no bond, and so this depends on its coverage.", "r²SCAN+rVV10": -1.42, "rev-vdW-DF2": -1.19, "optB88-vdW": -1.4}, {"member": "bare TiN(100)", "note": "It's held by a transfer of charge, with no bond, and so this depends on its coverage.", "r²SCAN+rVV10": -1.53, "rev-vdW-DF2": -1.06, "optB88-vdW": -1.36}], "agreement": {"margin": 0.1, "all methods": {"on_each_member's_sign": {"agree": 4, "disagree": 0}, "on_each_pair's_order": {"agree": 4, "disagree": 1, "too_close_to_tell": 1}}, "rev-vdW-DF2 against r²SCAN+rVV10": {"on_each_member's_sign": {"agree": 4, "disagree": 0}, "on_each_pair's_order": {"agree": 5, "disagree": 1}, "mean_difference": 0.285, "mean_absolute_difference_as_percent_of_the_mean_size": 25.4, "mean_absolute_difference_in_changes_between_members_as_percent_of_their_mean_size": 25.8}, "optB88-vdW against r²SCAN+rVV10": {"on_each_member's_sign": {"agree": 4, "disagree": 0}, "on_each_pair's_order": {"agree": 4, "disagree": 0, "too_close_to_tell": 2}, "mean_difference": 0.0375, "mean_absolute_difference_as_percent_of_the_mean_size": 9.2, "mean_absolute_difference_in_changes_between_members_as_percent_of_their_mean_size": 30.5}}}, {"quantity": "the energy of the fastest reaction's top on the layer with one molecule missing, from the reactants, in eV", "methods_and_checks": ["Plane-wave PAW DFT on slabs in the DFT code. Learned potentials proposed the structures, r²SCAN+rVV10 converged them, and any other method is a single point on those. Energies have no zero-point terms. Each member has the fastest of its searched reactions, by transition-state theory at 250 °C and 10 Pa, so the sort can change along the series. A product can fall back until its by-product leaves, or until a further step uses it up, which is assumed to take a second. An H atom that splits off an arriving molecule on a metal is assumed not to return. The layer is one packing in a small periodic cell, on an ideal slab, and a missing molecule repeats in every cell. A real layer has a range of gaps, and boundaries and dirt, and can spread aside to make room. A co-reactant can also change it, as by hydrolysing a silane's remaining ligands. So these numbers don't say whether a real film grows. No barrier in a layer has been checked against a measurement. Forty cases on layers were searched again, from another seed and with twice the effort. In r²SCAN+rVV10, 76 bound states moved by 0.06 eV on average (5% of the binding), and three were lower by 0.2 to 0.9 eV. 126 reactions' tops moved by 0.15 eV (13% of their mean distance from the gas's level): 12 were lower by 0.2 to 1.3 eV, and 14 higher by 0.2 to 1.0. So the fastest rate at 250 °C moved over a hundredfold on 17 of 75 faces. Both searches share their potentials and their rules for sites, and can miss the same path. These are calculated steps on ideal slabs, and no forecast of whether or where a film grows, even where the methods agree. A rule that we built on such steps called 22 of 50 published cases of selective deposition rightly (44%), where always saying “no selectivity” gets 25."], "members": [{"member": "amorphous SiO₂ with 4.1 OH per nm²", "note": "[C₄H₉O₃P]H* + RuO₄ → [C₄H₉O₃P]ORuO₂(OH)*, where the inhibitor's group is in square brackets.", "r²SCAN+rVV10": 0.55, "rev-vdW-DF2": 0.63, "optB88-vdW": 0.38, "HSE06-D3(BJ)": 0.47}, {"member": "bare Cu(111)", "note": "RuO₄ → RuO₃* + O*. Its top is a constrained structure, and no saddle. Somewhere on its path inhibitors have moved across the face, with no barrier calculated for that.", "r²SCAN+rVV10": -0.42, "rev-vdW-DF2": 0.17, "optB88-vdW": -0.08}, {"member": "bare Ru(0001)", "note": "RuO₄ → RuO₄*, between the inhibitors. Its top is a constrained structure, and no saddle. Somewhere on its path other bonds changed too, or an inhibitor was pushed up.", "r²SCAN+rVV10": -1.41, "rev-vdW-DF2": -0.97, "optB88-vdW": -1.22}, {"member": "bare TiN(100)", "note": "RuO₄ → RuO₃* + O*. Its top is a constrained structure, and no saddle. The single point of the reaction's top lies 0.15 eV below the run that made its structure, so the two are probably in different electronic states.", "r²SCAN+rVV10": -3.27, "rev-vdW-DF2": -2.0, "optB88-vdW": -2.58}], "agreement": {"margin": 0.1, "all methods": {"on_each_member's_sign": {"agree": 3, "disagree": 1}, "on_each_pair's_order": {"agree": 6, "disagree": 0}}, "rev-vdW-DF2 against r²SCAN+rVV10": {"on_each_member's_sign": {"agree": 3, "disagree": 1}, "on_each_pair's_order": {"agree": 6, "disagree": 0}, "mean_difference": 0.595, "mean_absolute_difference_as_percent_of_the_mean_size": 42.1, "mean_absolute_difference_in_changes_between_members_as_percent_of_their_mean_size": 29.9}, "optB88-vdW against r²SCAN+rVV10": {"on_each_member's_sign": {"agree": 3, "disagree": 0, "too_close_to_tell": 1}, "on_each_pair's_order": {"agree": 6, "disagree": 0}, "mean_difference": 0.262, "mean_absolute_difference_as_percent_of_the_mean_size": 24.6, "mean_absolute_difference_in_changes_between_members_as_percent_of_their_mean_size": 21.9}}}]}